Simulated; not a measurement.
{"reaction": "[Ti(SiH3)4]2 → 2 Ti(SiH3)4", "what": "Splitting the dimer of tetrakis(silyl)titanium, in the gas", "ligands": {"SiH3": "silyl"}, "about": "Each species is calculated as one uncharged molecule in vacuum, in its lowest form found, whatever its form in a real solid, liquid or vapour. Molecules are chosen to fill series, and some have never been made.", "series": ["Splitting the dimer of M(SiH3)4, in the gas", "Splitting the dimer of TiZ4, in the gas"], "method": {"program": "The DFT code, in Gaussian basis sets, with all electrons and scalar relativity (X2C).", "structures": "Shapes, conformers and spins were searched with the learned potential OrbMol-v2. The lowest few of each spin were then relaxed in PBE0-D3(BJ), which also gave the harmonic vibrations. That used x2c-TZVPPall on C and H, and the energies' basis on other atoms."}, "no_result": "No intact minimum of [Ti(SiH3)4]2 was found: in PBE0-D3(BJ) it rearranged as it relaxed, with 4 Si–Si bonds formed.", "run_times": ["search over shapes, conformers and spins, with the learned potential OrbMol-v2, 2 runs (17 to 34 atoms): 38 to 825 s each on 4 vCPUs (AMD EPYC).", "PBE0-D3(BJ) relaxations and vibrations, in the DFT code (34 atoms): 517 s on 16 vCPUs (AMD EPYC).", "PBE0-D3(BJ) relaxations and vibrations, in the DFT code (17 atoms): 400 s on 8 vCPUs (AMD EPYC).", "single points in four functionals, with PBE0's charges and bond orders, in the DFT code (17 atoms): 374 s on 8 vCPUs (AMD EPYC)."]}